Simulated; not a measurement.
{"series": "Covers on the 0.77 nm (100) film of NiSi (MnP type) with both faces ending in Si that, as cut, lies 0.87 Å above the next layer, of Ni", "what_changes": "the element on its upper face, at 5.4 atoms per nm²", "about": "These values are gathered from the members' own records, and the series may have further members that aren't given here. A pair of members is compared in the methods that have both. The methods disagree on it if two put it in opposite orders, each by more than any stated margin, and it's otherwise too close to tell if one is within that margin. Signs are counted likewise. A percentage is null where the mean size is within the margin. Agreement between methods doesn't show that they're right.", "quantities": [{"quantity": "the change in the ballistic conductance along [010], in % of the bare film's", "methods_and_checks": ["Plane-wave DFT in VASP, for perfect, free-standing cuts through the crystal, relaxed in r²SCAN, and scaled to each other method's lattice. The cover has one atom in each repeat of the bare film, or 5.4 per nm². It's perfectly ordered, so it changes the bands but scatters nothing. Its atoms lie 3.3 Å apart, in rows that are 5.6 Å apart and run at 0° to [010] and 90° to [001]. Sizes are nominal. The ballistic conductance counts the open channels at 300 K, and isn't a resistivity. It hasn't been checked against measurements."], "members": [{"member": "Cl", "r²SCAN": -11.0, "PBEsol": -11.0, "RPBE": -10.0}, {"member": "F", "r²SCAN": -5.0, "PBEsol": -7.0, "RPBE": -8.0}, {"member": "H", "r²SCAN": -3.0, "PBEsol": -1.0, "RPBE": 0.0}, {"member": "N", "note": "An atom moved by 1.7 Å from the bare film, so this has partly rebuilt itself, and may no longer have the named faces or the crystal's packing.", "r²SCAN": -7.0, "PBEsol": -6.0, "RPBE": -8.0}, {"member": "O", "r²SCAN": 1.0, "PBEsol": 0.0, "RPBE": 0.0}], "agreement": {"margin": 3.0, "all methods": {"on_each_member's_sign": {"agree": 3, "disagree": 0, "too_close_to_tell": 2}, "on_each_pair's_order": {"agree": 5, "disagree": 0, "too_close_to_tell": 5}}, "PBEsol against r²SCAN": {"on_each_member's_sign": {"agree": 3, "disagree": 0, "too_close_to_tell": 2}, "on_each_pair's_order": {"agree": 7, "disagree": 0, "too_close_to_tell": 3}, "mean_difference": 0.0, "mean_absolute_difference_as_percent_of_the_mean_size": 22.2, "mean_absolute_difference_in_changes_between_members_as_percent_of_their_mean_size": 35.7}, "RPBE against r²SCAN": {"on_each_member's_sign": {"agree": 3, "disagree": 0, "too_close_to_tell": 2}, "on_each_pair's_order": {"agree": 5, "disagree": 0, "too_close_to_tell": 5}, "mean_difference": -0.2, "mean_absolute_difference_as_percent_of_the_mean_size": 33.3, "mean_absolute_difference_in_changes_between_members_as_percent_of_their_mean_size": 50.0}}}, {"quantity": "the change in the ballistic conductance along [001], in % of the bare film's", "methods_and_checks": ["Plane-wave DFT in VASP, for perfect, free-standing cuts through the crystal, relaxed in r²SCAN, and scaled to each other method's lattice. The cover has one atom in each repeat of the bare film, or 5.4 per nm². It's perfectly ordered, so it changes the bands but scatters nothing. Its atoms lie 3.3 Å apart, in rows that are 5.6 Å apart and run at 0° to [010] and 90° to [001]. Sizes are nominal. The ballistic conductance counts the open channels at 300 K, and isn't a resistivity. It hasn't been checked against measurements."], "members": [{"member": "Cl", "r²SCAN": -17.0, "PBEsol": -17.0, "RPBE": -14.0}, {"member": "F", "r²SCAN": 7.0, "PBEsol": 10.0, "RPBE": 16.0}, {"member": "H", "r²SCAN": 18.0, "PBEsol": 21.0, "RPBE": 17.0}, {"member": "N", "note": "An atom moved by 1.7 Å from the bare film, so this has partly rebuilt itself, and may no longer have the named faces or the crystal's packing.", "r²SCAN": -42.0, "PBEsol": -40.0, "RPBE": -35.0}, {"member": "O", "r²SCAN": -17.0, "PBEsol": -16.0, "RPBE": -11.0}], "agreement": {"margin": 3.0, "all methods": {"on_each_member's_sign": {"agree": 5, "disagree": 0}, "on_each_pair's_order": {"agree": 8, "disagree": 0, "too_close_to_tell": 2}}, "PBEsol against r²SCAN": {"on_each_member's_sign": {"agree": 5, "disagree": 0}, "on_each_pair's_order": {"agree": 9, "disagree": 0, "too_close_to_tell": 1}, "mean_difference": 1.8, "mean_absolute_difference_as_percent_of_the_mean_size": 8.9, "mean_absolute_difference_in_changes_between_members_as_percent_of_their_mean_size": 5.6}, "RPBE against r²SCAN": {"on_each_member's_sign": {"agree": 5, "disagree": 0}, "on_each_pair's_order": {"agree": 8, "disagree": 0, "too_close_to_tell": 2}, "mean_difference": 4.8, "mean_absolute_difference_as_percent_of_the_mean_size": 25.7, "mean_absolute_difference_in_changes_between_members_as_percent_of_their_mean_size": 16.7}}}]}